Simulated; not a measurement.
{"formula": "AgGa5Se8", "space_group": "C2", "property": "orbital make-up of the electronic states", "method": {"name": "r²SCAN, with Löwdin's projections of the states", "program": "our DFT code", "known_error": "In our tests on 61 crystals, our DFT code and VASP agreed within 0.05 eV on a centre and 1 point on a share nine times in ten, but another choice of orbitals often changes a share by 10 to 60% of itself, and typically moves a centre by 0.1 eV, or by 0.3 for an early metal's d and 0.7 for a metal's p."}, "notes": ["Our DFT code projects the states on free atoms' orbitals, made orthogonal by Löwdin's method, and our own script averages over energy, so counts and shares are approximate.", "A shell's centre is the mean energy of the middle 80% of its filled states, over all its element's atoms, and its marks are the means around their 10% and 90% points. Its count includes its share of the bonds, so a formally empty shell has one too.", "Energies are from the valence-band top, and states are counted down to −12 eV, or −17 for Ga 4s, Ga 4p and Se 4p. A shell may have gaps between its marks, so its centre is a mean and needn't be a level. Weight in a distant band can pull a mark far out, and the centre too.", "The shares of the highest filled and the lowest empty state are means over any states that are degenerate with them. Those within 0.3 eV can differ, since a flatter band nearby can outweigh that state.", "The rest of the states lies in shells that aren't named, such as most elements' outer s, or in no orbital, as between the atoms. Most metals' empty p shells aren't projected on, so their neighbours' counts and shares take in part of that weight.", "These states are calculated without spin–orbit coupling, which would split Se 4p.", "The remaining notes are on the crystal's structure and ground state.", "r²SCAN puts Cu's and Ag's filled d levels too high, so such a compound's gap is typically 0.6 to 1.1 eV too narrow, and can close."], "structure": {"cell": {"a": 7.946, "b": 11, "c": 7.99, "beta": 90.55}, "sites": [["Ag", "2a", 0, 0, 0], ["Ga", "2a", 0, 0.4788, 0], ["Ga", "2b", 0, 0.0108, 0.5], ["Ga", "2b", 0, 0.4932, 0.5], ["Ga", "4c", 0.2356, 0.2445, 0.2505], ["Se", "4c", -0.0001, 0.6218, 0.248], ["Se", "4c", 0.0224, 0.1374, 0.7376], ["Se", "4c", 0.2432, 0.8689, 0.4907], ["Se", "4c", 0.2433, 0.3534, 0.9927]], "relaxed_in": "r²SCAN", "starting_structure": "a guess, made by putting other elements into another crystal's structure, and relaxing or resizing it with learned potentials"}, "values": {"filled_shells": {"Ag 4d": {"electrons_per_atom": 9.8, "centre_eV": -3.08, "lower_mark_eV": -4.1, "upper_mark_eV": -1.1}, "Ga 4s": {"electrons_per_atom": 1.0, "centre_eV": -7.41, "lower_mark_eV": -13.7, "upper_mark_eV": -4.5}, "Ga 4p": {"electrons_per_atom": 1.7, "centre_eV": null, "lower_mark_eV": null, "upper_mark_eV": -2.0}, "Se 4p": {"electrons_per_atom": 4.5, "centre_eV": -2.9, "lower_mark_eV": -6.0, "upper_mark_eV": -0.8}}, "shares_within_0.3_eV_of_the_valence_band_top_percent": {"Se 4p": 77, "Ag 4d": 17, "Ga 4p": 2, "Ga 4s": 1, "the rest": 3}, "shares_within_0.3_eV_of_the_conduction_band_bottom_percent": {"Ga 4s": 41, "Se 4p": 31, "Ga 4p": 11, "the rest": 17}, "shares_of_the_highest_filled_state_percent": {"Se 4p": 78, "Ag 4d": 16, "Ga 4p": 1, "Ga 4s": 1, "the rest": 4}, "shares_of_the_lowest_empty_state_percent": {"Ga 4s": 44, "Se 4p": 28, "Ga 4p": 9, "the rest": 19}}, "ground_state": {"method": "r²SCAN", "program": "our DFT code", "energy_above_hull_meV_per_atom": 6, "magnetic_order": "none"}, "notes_on_the_results": {"notes": ["Part of Ga 4p lies far down, among the s bands, which pull its lower mark down to −13.4 eV, and can pull its centre too, which comes out at −5.80 eV, so neither is given as a value."]}, "run_times": {"this_property": ["Our DFT code, r²SCAN single point with density of states (14 atoms, 100 k-points, 567-point k-mesh for the density of states): 83 s on 16 vCPUs (AMD EPYC)."]}}